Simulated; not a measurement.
{"formula": "RbCmCl4", "space_group": "P-1", "property": "Bader charges", "method": {"name": "r²SCAN+rVV10, with Bader's analysis of the density", "program": "our DFT code", "known_error": "In our tests on over 100 crystals, our DFT code's and VASP's mean charges of an element differed by 0.01 e in the median, and by about 0.3 e at most, in perchlorates, where our DFT code's match a calculation with all the electrons."}, "notes": ["A Bader charge is not an oxidation state: in a salt it's usually smaller, and in an alloy it also counts how the atoms share the space.", "Our own script averages the atoms' charges, and gives any maximum of the density on a bond between two like atoms of a non-metal or metalloid to those atoms.", "The values leave out spin–orbit coupling.", "The remaining notes are on the crystal's structure and ground state.", "Rough estimates, from structures that learned potentials relaxed, put some other structures of this formula higher, and DFT didn't calculate them.", "Nearly all the compounds of Cm from which the hull is built are copies of like elements' compounds, so a missing competing phase is likelier than usual.", "The gap of a halide in r²SCAN+rVV10 is typically 25 to 35% too narrow, by our tests.", "With spin–orbit coupling a gap in r²SCAN+rVV10 is usually too narrow, so it needn't be nearer the real one than the gap without.", "r²SCAN+rVV10 can choose the wrong magnetic order, or give one to a crystal that really has none."], "structure": {"cell": {"a": 6.454, "b": 6.811, "c": 8.01, "alpha": 90, "beta": 93.73, "gamma": 98.89}, "sites": [["Rb", "2i", 0.2268, 0.2791, 0.0426], ["Cm", "2i", 0.1987, 0.7931, 0.4432], ["Cl", "2i", 0.0916, -0.0007, 0.7159], ["Cl", "2i", 0.1096, 0.5094, 0.6919], ["Cl", "2i", 0.3275, 0.764, 0.1325], ["Cl", "2i", 0.4076, 0.2047, 0.4172]], "relaxed_in": "r²SCAN+rVV10", "starting_structure": "a guess, made by putting other elements into another crystal's structure, with its cell estimated from like compounds, by learned potentials and a fit to DFT's volumes"}, "values": {"mean_charges_e": {"Rb": 0.87, "Cm": 2.07, "Cl": -0.74}, "mean_basin_volumes_Å3": {"Rb": 27.6, "Cm": 19.0, "Cl": 31.7}}, "ground_state": {"method": "r²SCAN+rVV10", "program": "our DFT code", "energy_above_hull_meV_per_atom": 22, "magnetic_order": "antiferromagnetic"}, "run_times": {"this_property": ["Our DFT code, r²SCAN+rVV10 single point with Bader charges (12 atoms, 120 k-points, spin-polarised): 91 s on 16 vCPUs (Intel Xeon)."]}}